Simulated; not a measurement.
{"formula": "ScRh3Ga2", "space_group": "P-3m1", "property": "plasma frequency and Fermi velocity", "method": {"name": "r²SCAN", "program": "The DFT code and BoltzTraP2 26.3.1", "known_error": "In our tests on 28 metals, its plasma frequencies missed the measured ones by 13% in the median and were mostly too high, most of all in the magnets Fe and FeSn, at 1.7 and 2.6 times the measured."}, "notes": ["BoltzTraP2 interpolated the bands from 606 irreducible k-points. The sums over the Fermi surface are at 300 K, without spin–orbit coupling. The plasma frequency is Drude's, unscreened. All electrons are taken to have one mean free path λ, which isn't calculated. Correlations that make electrons heavier are left out."], "caution": "The crystal's structure or ground state is in some doubt; see the notes after the results.", "values": {"plasma_frequency_eV": 3.82, "rms_fermi_velocity_1e5_m_per_s": 5.79, "resistivity_times_mean_free_path_1e-16_ohm_m2": 21.0, "lowest_plasma_frequency_eV": 3.44, "highest_plasma_frequency_eV": 3.99, "resistivity_times_mean_free_path_along_best_axis_1e-16_ohm_m2": 19.7, "resistivity_times_mean_free_path_along_worst_axis_1e-16_ohm_m2": 24.1}, "structure": {"cell": {"a": 4.339, "c": 5.285}, "sites": [["Sc", "1a", 0, 0, 0], ["Rh", "1b", 0, 0, 0.5], ["Rh", "2d", "1/3", "2/3", 0.1849], ["Ga", "2d", "1/3", "2/3", 0.6763]], "relaxed_in": "r²SCAN", "starting_structure": "a guess, made by putting other elements into another crystal's structure, and relaxing or resizing it with learned potentials"}, "ground_state": {"method": "r²SCAN", "program": "dft", "energy_above_hull_meV_per_atom": 3, "magnetic_order": "none"}, "notes_on_the_results": {"notes": ["The plasma frequency is 3.99 eV in the ab plane and 3.44 along c, with a root mean square of 3.82. On their own k-mesh, these sums have 0.24 states per eV and atom at the Fermi level.", "The resistivity times λ is 19.7 × 10⁻¹⁶ Ω m² in the ab plane and 24.1 along c, with a harmonic mean of 21.0.", "The remaining notes are on the crystal's structure and ground state.", "Learned potentials relaxed some other structures of this formula and put them higher, and DFT didn't calculate them, so one may still be lower."]}, "run_times": {"this_property": ["r²SCAN single point with band energies, 4 runs (6 atoms, 486 k-points): from 13 s to 19 s (both of those: bands at 320 k-points) on 4 vCPUs (AMD EPYC), summing to 63 s.", "r²SCAN single point with band energies (6 atoms, 486 k-points, bands at 606 k-points): 10 s on 16 vCPUs (AMD EPYC).", "BoltzTraP2, band interpolation and Boltzmann transport, 3 runs (6 atoms): from 5 s (3 bands, 101 irreducible k-points) to 8 s (4 bands, 606 irreducible k-points) on 4 vCPUs, summing to 19 s.", "Together these used 8.1 vCPU-minutes."]}}